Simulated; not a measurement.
{"material": "amorphous Si₇₇Al₂₃ oxynitride with 13% N", "family": "silicate, aluminate and oxynitride glasses", "design": {"Al": 23, "Mg": 0, "Sr": 0, "La": 0, "Y": 0, "Sc": 0, "Ta": 0, "Ti": 0, "nitrogen": 13}, "nominal_atomic_percent": {"Si": 27.8, "Al": 8.3, "O": 55.59, "N": 8.31}, "method": "One small cell of this glass, which a learned potential quenched from the melt. r²SCAN in the DFT code relaxed the atoms without spin, in a cell whose volume the potential had set, and HSE06 was run on the result. A gap lies between a cell's highest filled and lowest empty levels at Γ, so tail and defect states count. The formation energy is from the elements' crystals and O₂ and N₂ molecules, with no correction. The quench is many orders of magnitude faster than any real melt's, and the glass has no hydrogen or pores, so a deposited film may be denser or lighter. This composition may crystallise, unmix or lose nitrogen when it is really melted.", "check_against_measurements": "None of these values has been checked against measurements.", "atoms_in_the_cell": {"Al": 7, "N": 7, "O": 46, "Si": 23}, "shows_crystalline_order": false, "formation_energy_ev_per_atom": -2.678, "r2scan_gap_ev": 4.124, "hse06_gap_ev": 5.088, "relaxation": {"converged": true, "steps": 7, "energy_change_ev": -0.094, "largest_force_left_ev_per_angstrom": 0.022}, "structure_from_the_learned_potential": {"cubic_cell_side_angstrom": 10.423, "positions_angstrom": {"Al": [[5.909, 7.895, 7.861], [6.252, 7.526, 0.803], [9.014, 9.12, 2.361], [7.042, 4.779, 2.808], [3.317, 6.012, 10.217], [6.262, 10.42, 2.261], [5.477, 4.772, 0.398]], "N": [[4.749, 5.386, 9.229], [7.708, 10.071, 3.168], [2.285, 9.807, 6.773], [2.325, 2.187, 5.942], [5.589, 3.597, 2.13], [4.394, 9.424, 5.163], [0.608, 2.909, 4.267]], "O": [[2.623, 1.381, 8.658], [0.047, 5.867, 7.9], [9.784, 1.406, 9.997], [6.506, 3.324, 10.164], [9.71, 8.204, 3.669], [8.527, 4.198, 8.717], [6.509, 5.891, 1.374], [6.344, 6.27, 7.037], [8.548, 5.058, 6.239], [6.533, 0.852, 5.343], [7.869, 1.661, 8.33], [0.985, 8.35, 8.605], [1.692, 1.348, 0.708], [2.907, 7.202, 5.489], [4.797, 0.545, 3.01], [4.191, 7.957, 7.605], [3.674, 4.881, 1.192], [10.283, 0.225, 7.728], [4.533, 0.922, 6.997], [4.182, 7.413, 0.479], [10.209, 9.951, 1.395], [5.572, 9.04, 1.397], [0.004, 3.425, 7.026], [8.467, 9.651, 9.226], [10.003, 2.097, 2.029], [2.31, 0.475, 3.836], [8.519, 2.037, 4.315], [4.184, 5.008, 6.474], [4.227, 2.053, 0.268], [8.892, 10.076, 5.482], [6.785, 7.695, 9.463], [6.359, 9.373, 7.124], [3.272, 8.87, 2.604], [3.43, 9.958, 0.072], [1.751, 4.893, 5.639], [3.789, 5.225, 3.863], [6.741, 5.567, 4.351], [7.986, 8.245, 1.113], [1.654, 6.232, 9.944], [8.048, 7.553, 5.627], [9.484, 7.164, 9.804], [6.191, 3.685, 7.621], [3.082, 2.863, 3.127], [0.075, 8.342, 6.242], [8.672, 4.16, 2.886], [6.637, 1.106, 1.001]], "Si": [[9.546, 2.872, 3.371], [0.756, 9.336, 7.33], [2.985, 1.094, 10.214], [7.425, 6.081, 5.695], [7.919, 0.554, 4.545], [9.293, 8.523, 5.179], [2.115, 2.043, 4.177], [5.697, 2.347, 0.91], [3.938, 8.876, 1.137], [9.495, 4.67, 7.491], [9.1, 0.651, 8.764], [3.97, 4.131, 2.654], [3.175, 5.602, 5.349], [8.321, 8.239, 9.927], [3.701, 10.033, 3.709], [7.296, 3.138, 8.676], [1.102, 3.412, 5.846], [5.252, 5.028, 7.673], [3.408, 8.539, 6.302], [0.109, 1.034, 0.962], [0.496, 6.883, 9.068], [2.907, 1.0, 7.079], [5.52, 10.345, 6.16]]}}, "structure_relaxed_by_dft": {"cubic_cell_side_angstrom": 10.423, "positions_angstrom": {"Al": [[5.913, 7.918, 7.845], [6.264, 7.527, 0.806], [9.033, 9.135, 2.368], [7.05, 4.755, 2.825], [3.3, 6.021, 10.223], [6.278, 10.423, 2.275], [5.464, 4.773, 0.426]], "N": [[4.75, 5.381, 9.247], [7.747, 10.118, 3.154], [2.281, 9.802, 6.768], [2.336, 2.19, 5.949], [5.572, 3.598, 2.118], [4.398, 9.416, 5.143], [0.609, 2.907, 4.279]], "O": [[2.622, 1.365, 8.656], [0.046, 5.878, 7.888], [9.803, 1.434, 9.99], [6.498, 3.316, 10.165], [9.715, 8.21, 3.669], [8.534, 4.196, 8.715], [6.506, 5.889, 1.388], [6.344, 6.268, 7.045], [8.561, 5.039, 6.231], [6.51, 0.867, 5.293], [7.876, 1.668, 8.325], [0.969, 8.367, 8.599], [1.701, 1.31, 0.722], [2.892, 7.194, 5.498], [4.784, 0.549, 2.971], [4.199, 7.977, 7.588], [3.665, 4.904, 1.21], [10.277, 0.238, 7.71], [4.539, 0.895, 6.999], [4.176, 7.427, 0.463], [10.204, 9.912, 1.332], [5.577, 9.006, 1.458], [0.013, 3.424, 7.037], [8.483, 9.677, 9.24], [9.996, 2.025, 2.068], [2.305, 0.475, 3.851], [8.544, 2.047, 4.357], [4.167, 5.013, 6.505], [4.206, 2.079, 0.26], [8.872, 10.068, 5.495], [6.792, 7.733, 9.462], [6.391, 9.373, 7.084], [3.237, 8.884, 2.585], [3.489, 9.971, 0.058], [1.746, 4.89, 5.664], [3.799, 5.216, 3.886], [6.739, 5.545, 4.365], [7.988, 8.243, 1.114], [1.638, 6.244, 9.939], [8.05, 7.541, 5.614], [9.471, 7.175, 9.791], [6.188, 3.687, 7.63], [3.063, 2.868, 3.126], [0.062, 8.331, 6.244], [8.671, 4.132, 2.876], [6.615, 1.083, 0.974]], "Si": [[9.55, 2.856, 3.377], [0.741, 9.339, 7.311], [2.988, 1.085, 10.211], [7.436, 6.069, 5.702], [7.93, 0.569, 4.553], [9.285, 8.526, 5.176], [2.111, 2.039, 4.184], [5.68, 2.328, 0.905], [3.95, 8.884, 1.144], [9.503, 4.667, 7.49], [9.118, 0.671, 8.766], [3.944, 4.134, 2.665], [3.164, 5.598, 5.365], [8.332, 8.271, 9.941], [3.692, 10.038, 3.688], [7.299, 3.142, 8.678], [1.11, 3.404, 5.856], [5.253, 5.034, 7.686], [3.406, 8.539, 6.283], [0.113, 1.012, 0.956], [0.481, 6.902, 9.061], [2.916, 0.991, 7.075], [5.527, 10.346, 6.132]]}}, "run_times": ["a learned potential's quench at 7 K/ps in LAMMPS, 4 melts to a run, 4 runs (399 atoms): 4,625 to 6,716 s each on 4 vCPUs (AMD EPYC).", "a learned potential's quench of 6 small cells in LAMMPS (83 atoms): 472 s on 4 vCPUs (AMD EPYC).", "r²SCAN relaxation, 6 runs (78 to 83 atoms): 18 to 93 s each on 16 vCPUs (AMD EPYC).", "r²SCAN single point, 6 runs (78 to 83 atoms): 6 to 13 s each on 16 vCPUs (AMD EPYC, Intel Xeon).", "HSE06 single point, 6 runs (78 to 83 atoms): 12 to 29 s each on 16 vCPUs (AMD EPYC, Intel Xeon)."]}